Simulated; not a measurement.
{"series": "The size of an interstitial Ta in crystals with a gap, at the charge +1", "what_changes": "the host", "about": "These values are gathered from the members' own records, and the series may have further members that aren't given here. A pair of members is compared in the methods that have both. The methods disagree on it if two put it in opposite orders, each by more than any stated margin, and it's otherwise too close to tell if one is within that margin. Signs are counted likewise. A percentage is null where the mean size is within the margin. Agreement between methods doesn't show that they're right.", "quantities": [{"quantity": "the relaxation volume with the Fermi level tied to the conduction band's edge, in Å³", "methods_and_checks": ["Plane-wave PAW DFT, from supercells' stresses, with each method on its own lattice. Against measurements, and as a share of their mean size, HSE06 missed the volumes of 12 dopants in Si, Ge, GaAs and diamond by 20% on average, the pressure shifts of 16 levels in Si, Ge, GaAs and InP by 19%, and the traceless dipoles of 6 defects in Si and diamond by 26%, with every clear sign right. Most of those levels' shifts are largely the band's own. No other host was checked, and so no oxide or nitride."], "members": [{"member": "4H-SiC", "HSE06": 18.5, "DD-r²SCAN": 18.9, "r²SCAN": 19.3}, {"member": "monoclinic HfO2", "HSE06": 13.6, "DD-r²SCAN": 15.5, "r²SCAN": 15.5}, {"member": "silicon", "HSE06": 6.1, "DD-r²SCAN": 6.2, "r²SCAN": 6.0}, {"member": "zinc-blende GaAs", "HSE06": 32.6, "DD-r²SCAN": 32.8, "r²SCAN": 32.7}, {"member": "α-Al2O3", "HSE06": 31.0, "DD-r²SCAN": 30.0, "r²SCAN": 31.2}, {"member": "β-Si3N4", "HSE06": 5.9, "DD-r²SCAN": 6.0, "r²SCAN": 6.3}], "agreement": {"margin": 0.7, "all methods": {"on_each_member's_sign": {"agree": 6, "disagree": 0}, "on_each_pair's_order": {"agree": 14, "disagree": 0, "too_close_to_tell": 1}}, "DD-r²SCAN against HSE06": {"on_each_member's_sign": {"agree": 6, "disagree": 0}, "on_each_pair's_order": {"agree": 14, "disagree": 0, "too_close_to_tell": 1}, "mean_difference": 0.283, "mean_absolute_difference_as_percent_of_the_mean_size": 3.4, "mean_absolute_difference_in_changes_between_members_as_percent_of_their_mean_size": 7.3}, "r²SCAN against HSE06": {"on_each_member's_sign": {"agree": 6, "disagree": 0}, "on_each_pair's_order": {"agree": 14, "disagree": 0, "too_close_to_tell": 1}, "mean_difference": 0.55, "mean_absolute_difference_as_percent_of_the_mean_size": 3.2, "mean_absolute_difference_in_changes_between_members_as_percent_of_their_mean_size": 5.8}}}]}